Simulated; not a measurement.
{"material": "Fm-3m ErSb(100) on P-3m1 ZrS₂(0001)", "family": "metals on semiconductors and insulators", "design": {"substrate": "ZrS2", "film": "ErSb", "fit": 1}, "method": "One abrupt interface between two stoichiometric slabs in vacuum, at 0 K, with the film strained to the substrate. Indices are on the axes of each space group's standard setting. Each crystal was relaxed beforehand in r²SCAN+rVV10 in VASP. The learned potential PET-MAD ranked its faces and endings, and with D3 chose the arrangement, and but for magnetic metals and some other magnets set the film's thinning and inner displacements and each slab's far face, which DFT holds as they are. r²SCAN+rVV10 in our DFT code (PAW, 480 eV, dipole correction) relaxed up to 6 Å on each side of the interface, and the same atoms of each slab alone, for up to three pairs of endings. The values are those of the pair with the highest work of separation less the cost of its two cuts, which is the potential's less what the bare slabs gain in DFT. Band edges are those of the unstrained bulk crystals in HSE06, plus any spin–orbit shift from r²SCAN in VASP, lined up by the atoms' potentials in each slab's middle, and followed to the interface along any field there.", "check_against_measurements": {"summary": "The barriers were compared with published measurements on 249 pairs, whatever face was measured and with a pair's two barriers related by its measured gap, and were 0.45 eV off for electrons and 0.53 for holes (root mean square), with the largest misses on wide gaps. Their differences between two substrates under one metal beat predicting none, though for electrons only narrowly without the gaps of over 5 eV, but those between two metals on one substrate didn't: they were 0.44 eV off against 0.38, though 70% of those measured at 0.2 eV or more had the right sign. The works were compared with those of 62 pairs, mostly from liquid drops on ceramics or glass and then raised by 28% (the median by which the solid metals' calculated surface energies exceed their liquids' measured surface tensions), and were 0.76 J/m² too high on average, most of all on nitrides, SiC and diamond, and their differences were worse than predicting none (1.04 against 0.54 J/m²). The dipole is unchecked. Where two metals' barriers were calculated to differ by 0.65 eV or more, the measured difference was typically a third of that, so a ranking of metals is the calculation's, and may not hold in real contacts. The 25 electron barriers that were calculated at 0.6 eV or less, with 1.5 eV or more for holes, were 0.5 eV too low on average. About a fifth of the library was added after this comparison: most of its magnets, ordered alloys and semimetals, every crystal of over 24 atoms, and those with Pr, Nd or a noble gas. Eleven electron barriers with those metals, seven of them Cr's, were then 0.77 eV off, or 0.43 without Cr on BN, which was 2.2 eV too low. Three more were stopped unfinished.", "properties": {"electron barrier": {"bar": "missed, with an error in a change of substrate of 0.63 eV, against a bar of 0.40 and 1.31 for predicting no change", "least_change_taken_as_resolved": "0.65 eV"}, "hole barrier": {"bar": "missed, with an error in a change of substrate of 0.80 eV, against a bar of 0.40 and 1.71 for predicting no change", "least_change_taken_as_resolved": "0.8 eV"}}, "failed": {"a barrier's change between two metals on one substrate": "an error of 0.44 eV, against a bar of 0.40 and 0.38 for predicting no change", "work of separation": "an error in a change of 1.04 J/m², against a bar of 0.45 and 0.54 for predicting no change"}}, "known_limit": "Against measurements of liquid metals on crystals with a gap, this method's works of separation did worse than predicting no change. They are those of ideal, clean faces, and can be many times the measured ones, above all on diamond, SiC and nitrides. Where our DFT code holds a lanthanide's 4f shell in the core, it uses pslibrary's PAW files with an added f projector. That projector was set by agreement with VASP, so a repeat in VASP isn't wholly independent.", "warnings": ["The 4f electrons of Er are held in the core, as for a trivalent atom, by pslibrary's PAW files with an added f projector that was set by agreement with VASP.", "Nothing tests how far the two crystals would react in time, or whether this interface could be grown. Other faces, endings or oxygen contents can give very different values."], "caution": "Some of these results are doubtful; see the notes after them.", "substrate": {"formula": "ZrS2", "space_group": "P-3m1", "lattice_lengths_A": [3.678, 3.678, 5.856], "face": "(0001)", "cells_in_the_ending": 1, "outer_planes_before_relaxing": "S, Zr at 1.4 Å, S at 2.9 Å", "on_the_relaxed_bare_face": "each element's outermost atom lies at a depth of 0.0 Å for S and 1.4 Å for Zr", "hse06_gap_eV": 1.67, "r2scan_rvv10_gap_without_spin_orbit_coupling_eV": 1.17, "spin_orbit_coupling_included": true, "bare_ionisation_energy_eV": 6.84, "bare_electron_affinity_eV": 5.17}, "film": {"formula": "ErSb", "space_group": "Fm-3m", "lattice_lengths_A": [6.12, 6.12, 6.12], "face": "(100)", "cells_in_the_ending": 1, "outer_planes_before_relaxing": "ErSb, ErSb at 3.1 Å", "on_the_relaxed_bare_face": "each element's outermost atom lies at a depth of 0.0 Å for Sb and 0.2 Å for Er", "note": "The lattice lengths are the unstrained crystal's, and the bare levels the strained film's.", "bare_work_function_eV": 4.12}, "fit": "3 cells of ErSb(100) on 5 of ZrS₂(0001), with [001] along [1-100], in 58.6 Å² and 84 atoms; the film is strained by +4.1% and +0.2% in the plane and −0.3% along its normal", "values": {"electron_barrier_eV": 0.22, "hole_barrier_eV": 1.45, "work_of_separation_J_per_m2": 0.53, "shortest_distance_across_A": 2.84, "interface_dipole_eV": -1.27}, "standard_errors": {"electron_barrier_eV": 0.2, "hole_barrier_eV": 0.2, "interface_dipole_eV": 0.2}, "definitions": {"electron_barrier_eV": "The substrate's conduction edge less the Fermi level.", "hole_barrier_eV": "The Fermi level less the substrate's valence edge.", "work_of_separation_J_per_m2": "The energy to part the interface into two relaxed slabs, with the film still strained.", "shortest_distance_across_A": "The shortest distance between an atom of the substrate and one of the film.", "interface_dipole_eV": "How far joining raises the film's levels against the substrate's, from where a common vacuum level puts them.", "standard_errors": "Rough allowances for tied endings, a field in a slab, charge in r²SCAN's bands or a semimetal's gap on the k-mesh. They aren't statistical, and leave out the method's own error."}, "search": ["the learned potential PET-MAD, with D3's dispersion, relaxed 32 placings, and has a work of separation of 0.65 J/m² for this one", "ZrS₂ ends, before relaxing and in one cell of its face, in S, Zr at 1.4 Å, S at 2.9 Å", "ErSb ends, before relaxing and in one cell of its face, in ErSb, ErSb at 3.1 Å", "the potential has no spin, and was given Y in place of Er"], "other_endings": [], "bonding": "shortest distance across 2.84 Å (Er–S, the film's atom first); contacts within 1.17 times their covalent radii and 0.7 Å of both atoms' shortest: Er–S 5.1 per nm² at 2.84–3.04 Å", "structure": {"cell_A": [[0.0, 6.37, 0.0], [-9.195, -3.185, 0.0], [0.0, 0.0, 46.08]], "symbols": "S Zr S S Zr S S Zr S S Zr S S Zr S S Zr S S Zr S S Zr S S Zr S S Zr S S Zr S S Zr S S Zr S S Zr S S Zr S S Zr S S Zr S S Zr S S Zr S S Zr S Er Sb Er Sb Er Sb Er Sb Er Sb Er Sb Er Sb Er Sb Er Sb Er Sb Er Sb Er Sb", "substrate_atoms": 60, "positions_from_the_learned_potential_A": [[-5.52, 1.05, 6.66], [-7.36, -0.01, 8.1], [-7.36, 2.12, 9.54], [-5.52, 1.06, 12.46], [-7.36, -0.0, 13.9], [-7.36, 2.12, 15.34], [-5.52, 1.06, 18.31], [-7.36, -0.0, 19.76], [-7.36, 2.12, 21.2], [-5.41, 1.06, 24.14], [-7.37, 0.02, 25.39], [-7.41, 2.12, 26.87], [-1.84, 1.05, 6.66], [-3.68, -0.01, 8.1], [-3.68, 2.12, 9.54], [-1.84, 1.06, 12.46], [-3.68, -0.0, 13.9], [-3.68, 2.12, 15.34], [-1.84, 1.06, 18.31], [-3.68, -0.0, 19.76], [-3.68, 2.12, 21.2], [-1.94, 1.06, 24.14], [-3.68, -0.02, 25.67], [-3.68, 2.15, 27.13], [-3.68, 4.24, 6.66], [-5.52, 3.17, 8.1], [-5.52, -1.07, 9.54], [-3.68, 4.25, 12.46], [-5.52, 3.19, 13.9], [-5.52, -1.06, 15.34], [-3.68, 4.25, 18.31], [-5.52, 3.19, 19.76], [-5.52, -1.06, 21.2], [-3.67, 4.28, 24.2], [-5.55, 3.19, 25.54], [-5.64, -1.06, 27.06], [-7.36, -2.13, 6.66], [-0.0, 6.36, 8.1], [-0.0, 2.12, 9.54], [-7.36, -2.12, 12.46], [0.0, 0.0, 13.9], [0.0, 2.12, 15.34], [-7.36, -2.12, 18.31], [0.0, 0.0, 19.76], [0.0, 2.12, 21.2], [-7.3, -2.13, 24.01], [-9.17, -3.16, 25.39], [-9.13, -1.07, 26.87], [-0.0, 4.24, 6.66], [-1.84, 3.17, 8.1], [-1.84, 5.3, 9.54], [0.0, 4.25, 12.46], [-1.84, 3.19, 13.9], [-1.84, 5.31, 15.34], [0.0, 4.25, 18.31], [-1.84, 3.19, 19.76], [-1.84, 5.31, 21.2], [-0.06, 4.24, 24.02], [-1.8, 3.18, 25.54], [-1.71, 5.31, 27.06], [-6.74, 1.93, 39.18], [-6.74, -1.25, 39.42], [-6.74, -1.25, 36.27], [-6.74, 1.93, 36.19], [-6.74, 1.94, 33.12], [-6.74, -1.24, 33.16], [-6.71, -1.22, 30.0], [-6.74, 1.95, 30.09], [-3.68, -1.25, 39.18], [-3.68, 1.93, 39.42], [-3.68, 1.93, 36.27], [-3.68, -1.25, 36.19], [-3.67, -1.25, 33.13], [-3.68, 1.94, 33.18], [-3.68, 1.97, 30.03], [-3.67, -1.23, 30.14], [-0.61, 1.93, 39.18], [-0.61, 5.12, 39.42], [-0.61, 5.12, 36.27], [-0.61, 1.93, 36.19], [-0.61, 1.93, 33.12], [-0.61, 5.12, 33.15], [-0.65, 5.15, 29.98], [-0.62, 1.95, 30.09]], "relaxed_positions_A": [[-5.52, 1.05, 6.66], [-7.36, -0.01, 8.1], [-7.36, 2.12, 9.54], [-5.52, 1.06, 12.46], [-7.36, 0.0, 13.9], [-7.36, 2.12, 15.34], [-5.52, 1.06, 18.31], [-7.36, 0.0, 19.76], [-7.36, 2.12, 21.2], [-5.41, 1.03, 24.21], [-7.38, 0.01, 25.46], [-7.4, 2.1, 26.93], [-1.84, 1.05, 6.66], [-3.68, -0.01, 8.1], [-3.68, 2.12, 9.54], [-1.84, 1.06, 12.46], [-3.68, 0.0, 13.9], [-3.68, 2.12, 15.34], [-1.84, 1.06, 18.31], [-3.68, 0.0, 19.76], [-3.68, 2.12, 21.2], [-1.94, 1.03, 24.21], [-3.67, -0.03, 25.75], [-3.68, 2.14, 27.2], [-3.68, 4.24, 6.66], [-5.52, 3.17, 8.1], [-5.52, -1.07, 9.54], [-3.68, 4.25, 12.46], [-5.52, 3.19, 13.9], [-5.52, -1.06, 15.34], [-3.68, 4.25, 18.31], [-5.52, 3.19, 19.76], [-5.52, -1.06, 21.2], [-3.68, 4.28, 24.26], [-5.55, 3.17, 25.6], [-5.65, -1.08, 27.14], [-7.36, -2.13, 6.66], [-0.0, 6.36, 8.1], [-0.0, 2.12, 9.54], [-7.36, -2.12, 12.46], [0.0, 0.0, 13.9], [0.0, 2.12, 15.34], [-7.36, -2.12, 18.31], [0.0, 0.0, 19.76], [0.0, 2.12, 21.2], [-7.29, -2.15, 24.06], [-9.16, -3.17, 25.46], [-9.14, -1.09, 26.93], [-0.0, 4.24, 6.66], [-1.84, 3.17, 8.1], [-1.84, 5.3, 9.54], [0.0, 4.25, 12.46], [-1.84, 3.19, 13.9], [-1.84, 5.31, 15.34], [0.0, 4.25, 18.31], [-1.84, 3.19, 19.76], [-1.84, 5.31, 21.2], [-0.06, 4.22, 24.06], [-1.8, 3.17, 25.6], [-1.7, 5.29, 27.14], [-6.74, 1.96, 39.08], [-6.74, -1.22, 39.32], [-6.74, -1.22, 36.17], [-6.74, 1.97, 36.09], [-6.74, 1.97, 33.07], [-6.74, -1.22, 33.09], [-6.69, -1.2, 29.99], [-6.74, 1.97, 30.04], [-3.68, -1.22, 39.08], [-3.68, 1.97, 39.32], [-3.68, 1.96, 36.17], [-3.67, -1.22, 36.09], [-3.67, -1.23, 33.09], [-3.67, 1.96, 33.12], [-3.67, 1.98, 30.03], [-3.67, -1.22, 30.1], [-0.61, 1.96, 39.08], [-0.61, 5.15, 39.32], [-0.61, 5.15, 36.17], [-0.61, 1.97, 36.09], [-0.61, 1.97, 33.07], [-0.61, 5.15, 33.09], [-0.66, 5.17, 29.99], [-0.61, 1.97, 30.04]], "largest_force_eV_per_A": 0.021}, "notes_on_the_results": {"warnings": ["The Fermi level has reached r²SCAN's own conduction band, whose carriers hold it back, so the barriers are less sure. The edges are read just behind the relaxed atoms.", "ErSb has few states at its Fermi level, which its faces, strain or doping can therefore move, and it's calculated without spin–orbit coupling."]}, "run_times": ["structure search with the learned potential PET-MAD and D3 (84 atoms): 97 s on 16 vCPUs (AMD EPYC).", "r²SCAN+rVV10 potentials and edges of a bulk crystal in our DFT code (3 atoms): 11 s on 16 vCPUs (Intel Xeon).", "HSE06 band edges of a bulk crystal in our DFT code (3 atoms): 8 s on 16 vCPUs (AMD EPYC).", "r²SCAN+rVV10 relaxation of a slab in our DFT code, 3 runs (24 to 84 atoms): 63 to 254 s each on 16 vCPUs (Intel Xeon).", "r²SCAN+rVV10 single point of a slab in our DFT code (84 atoms): 195 s on 60 vCPUs (AMD EPYC).", "r²SCAN+rVV10 single point of a slab in our DFT code, 2 runs (24 to 60 atoms): 122 to 173 s each on 16 vCPUs (Intel Xeon)."]}